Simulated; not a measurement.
{"formula": "Zr4SiSb7", "space_group": "Pm", "property": "orbital make-up of the electronic states", "method": {"name": "r²SCAN, with Löwdin's projections of the states", "program": "our DFT code", "known_error": "In our tests on 61 crystals, our DFT code and VASP agreed within 0.05 eV on a centre and 1 point on a share nine times in ten, but another choice of orbitals often changes a share by 10 to 60% of itself, and typically moves a centre by 0.1 eV, or by 0.3 for an early metal's d and 0.7 for a metal's p."}, "notes": ["Our DFT code projects the states on free atoms' orbitals, made orthogonal by Löwdin's method, and our own script averages over energy, so counts and shares are approximate.", "A shell's centre is the mean energy of the middle 80% of its filled states, over all its element's atoms, and its marks are the means around their 10% and 90% points. Its count includes its share of the bonds, so a formally empty shell has one too.", "Energies are from the Fermi level, and states are counted down to −17 eV. A shell may have gaps between its marks, so its centre is a mean and needn't be a level. Weight in a distant band can pull a mark far out, and the centre too.", "Densities of states are of both spins, and are converged to about 5%, except beside narrow peaks and in dips. Those at the Fermi level are averaged over about 0.1 eV, so beside a steep edge they take in its tail.", "The rest of the states lies in shells that aren't named, such as most elements' outer s, or in no orbital, as between the atoms. Most metals' empty p shells aren't projected on, so their neighbours' counts and shares take in part of that weight.", "These states are calculated without spin–orbit coupling, which would split Sb 5p."], "structure": {"cell": {"a": 7.312, "b": 3.961, "c": 9.653, "beta": 90.64}, "sites": [["Zr", "1a", 0, 0, 0], ["Zr", "1a", 0.4893, 0, 0.1702], ["Zr", "1b", 0.016, 0.5, 0.5065], ["Zr", "1b", 0.5163, 0.5, 0.6833], ["Si", "1a", 0.389, 0, 0.8851], ["Sb", "1a", 0.3249, 0, 0.4914], ["Sb", "1a", 0.8313, 0, 0.6983], ["Sb", "1a", 0.8845, 0, 0.2937], ["Sb", "1b", 0.1502, 0.5, 0.8039], ["Sb", "1b", 0.183, 0.5, 0.191], ["Sb", "1b", 0.6208, 0.5, 0.3853], ["Sb", "1b", 0.6692, 0.5, 0.9793]], "relaxed_in": "r²SCAN", "starting_structure": "a guess, made by putting other elements into another crystal's structure, and relaxing or resizing it with learned potentials"}, "values": {"filled_shells": {"Zr 4d": {"electrons_per_atom": 3.2, "centre_eV": -2.36, "lower_mark_eV": -7.0, "upper_mark_eV": -0.6}, "Si 3p": {"electrons_per_atom": 2.8, "centre_eV": -3.28, "lower_mark_eV": null, "upper_mark_eV": -1.1}, "Sb 5s": {"electrons_per_atom": 1.6, "centre_eV": -9.62, "lower_mark_eV": -11.8, "upper_mark_eV": -5.3}, "Sb 5p": {"electrons_per_atom": 3.4, "centre_eV": -3.22, "lower_mark_eV": -6.8, "upper_mark_eV": -1.1}}, "states_at_the_fermi_level_per_eV_per_atom": 0.25, "mean_states_per_eV_per_atom_in_ranges_from_the_fermi_level": {"−1.5 to 0 eV": 0.5, "−0.3 to 0 eV": 0.27, "0 to 0.3 eV": 0.18, "0 to 1.5 eV": 0.41}, "shares_at_the_fermi_level_percent": {"Zr 4d": 48, "Sb 5p": 37, "Sb 5s": 5, "Si 3p": 3, "the rest": 6}, "states_at_the_fermi_level_per_eV_per_atom_of_its_element": {"Zr 4d": 0.35, "Si 3p": 0.096, "Sb 5s": 0.023, "Sb 5p": 0.16}}, "ground_state": {"method": "r²SCAN", "program": "our DFT code", "energy_above_hull_meV_per_atom": 13, "magnetic_order": "none"}, "notes_on_the_results": {"notes": ["Part of Si 3p lies far down, among the s bands, which pull its lower mark down to −8.4 eV, so that isn't given as a value.", "Within 1.5 eV of the Fermi level the density of states, per eV and atom and averaged over about 0.1 eV, is highest (0.92) at the upper end of that range. Within 1.5 eV of the Fermi level it is lowest (0.16) at +0.25 eV."]}, "run_times": {"this_property": ["Our DFT code, r²SCAN single point with density of states (12 atoms, 180 k-points, 1,071-point k-mesh for the density of states): 95 s on 16 vCPUs (AMD EPYC)."]}}